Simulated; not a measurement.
{"formula": "La3PdGa5O14", "space_group": "P321", "property": "Raman spectrum", "method": {"name": "harmonic modes at Γ, from force constants, Born charges and Raman tensors by perturbation theory in r²SCAN, with Placzek's formula for a powder's areas at 532 nm and 300 K, off resonance", "program": "The DFT code, with our own scripts for the modes, their symmetries and their areas", "known_error": "In our tests on 40 insulators, half of 110 measured Raman lines were met within 1.4%, and nine in ten within 7%; the line of largest area was the one that is measured strongest in 8 of 10 crystals (whose spectra we took from memory), and no efficiency was set against a measured one."}, "notes": ["Strongest means of largest area. Widths aren't calculated, and a narrow line may stand taller.", "Only a few kinds of bond are examined in naming a mode's motion, so it may also stretch others.", "Polar modes are given at their transverse frequencies, with only the Raman area that is scattered within about 15 cm⁻¹ of those. Their longitudinal and oblique waves scatter at other frequencies, and are left out of the lines, the total and the shares.", "Stability away from Γ wasn't calculated.", "The remaining notes are on the crystal's structure and ground state.", "In our tests on compounds of Rh, Ir, Pd, Pt or Au with oxygen or a halogen, the gap in r²SCAN was typically 30 to 50% narrower than HSE06's, which may itself be too wide."], "caution": "Some of these results are doubtful; see the notes after them.", "structure": {"cell": {"a": 8.23, "c": 5.162}, "sites": [["La", "3e", 0.4221, 0, 0], ["Pd", "1a", 0, 0, 0], ["Ga", "2d", "1/3", "2/3", 0.4696], ["Ga", "3f", 0.7586, 0, 0.5], ["O", "2d", "1/3", "2/3", 0.8193], ["O", "6g", 0.0814, 0.2206, 0.7615], ["O", "6g", 0.1475, 0.6905, 0.305]], "relaxed_in": "r²SCAN", "starting_structure": "a guess, made by putting other elements into another crystal's structure, and relaxing or resizing it with learned potentials"}, "values": {"lines_allowed_by_symmetry": 32, "strongest_line_cm-1": 549, "strongest_line_percent_of_area": 24, "strongest_line_efficiency_1e-9_per_cm_per_sr": 220, "total_efficiency_1e-9_per_cm_per_sr": 930, "lines": [{"frequency_cm-1": 85, "symmetry": "E", "area_percent_of_strongest": 32, "kinetic_energy_and_motion": "La 46%, Ga 31%, O 22%"}, {"frequency_cm-1": 92, "symmetry": "E", "area_percent_of_strongest": 5, "kinetic_energy_and_motion": "La 57%, O 26%"}, {"frequency_cm-1": 106, "symmetry": "E", "area_percent_of_strongest": 10, "kinetic_energy_and_motion": "Ga 40%, La 34%, O 18%"}, {"frequency_cm-1": 111, "symmetry": "E", "area_percent_of_strongest": 2, "kinetic_energy_and_motion": "La 44%, Ga 33%, O 23%"}, {"frequency_cm-1": 113, "symmetry": "A1", "area_percent_of_strongest": 6, "kinetic_energy_and_motion": "La 88%"}, {"frequency_cm-1": 141, "symmetry": "E", "area_percent_of_strongest": 23, "kinetic_energy_and_motion": "O 43%, La 26%, Ga 19%"}, {"frequency_cm-1": 173, "symmetry": "A1", "area_percent_of_strongest": "<1", "kinetic_energy_and_motion": "Ga 69%, O 30%"}, {"frequency_cm-1": 175, "symmetry": "E", "area_percent_of_strongest": 4, "kinetic_energy_and_motion": "Ga 41%, O 29%, La 28%"}, {"frequency_cm-1": 189, "symmetry": "E", "area_percent_of_strongest": 6, "kinetic_energy_and_motion": "O 41%, Ga 28%, Pd 17%"}, {"frequency_cm-1": 209, "symmetry": "A1", "area_percent_of_strongest": 1, "kinetic_energy_and_motion": "Ga 62%, O 30%"}, {"frequency_cm-1": 228, "symmetry": "A1", "area_percent_of_strongest": 13, "kinetic_energy_and_motion": "O 98%"}, {"frequency_cm-1": 230, "symmetry": "E", "area_percent_of_strongest": 17, "kinetic_energy_and_motion": "O 79%, Ga 18%"}, {"frequency_cm-1": 236, "symmetry": "E", "area_percent_of_strongest": 7, "kinetic_energy_and_motion": "Ga 53%, O 45%"}, {"frequency_cm-1": 257, "symmetry": "E", "area_percent_of_strongest": 8, "kinetic_energy_and_motion": "Ga 44%, O 42%"}, {"frequency_cm-1": 290, "symmetry": "E", "area_percent_of_strongest": 4, "kinetic_energy_and_motion": "O 46%, Ga 40%"}, {"frequency_cm-1": 295, "symmetry": "E", "area_percent_of_strongest": 20, "kinetic_energy_and_motion": "O 89%"}, {"frequency_cm-1": 308, "symmetry": "E", "area_percent_of_strongest": 1, "kinetic_energy_and_motion": "O 81%, Ga 18%"}, {"frequency_cm-1": 322, "symmetry": "A1", "area_percent_of_strongest": 23, "kinetic_energy_and_motion": "O 77%, Ga 21%"}, {"frequency_cm-1": 358, "symmetry": "E", "area_percent_of_strongest": 7, "kinetic_energy_and_motion": "O 86%"}, {"frequency_cm-1": 455, "symmetry": "E", "area_percent_of_strongest": 4, "kinetic_energy_and_motion": "O 90%"}, {"frequency_cm-1": 471, "symmetry": "E", "area_percent_of_strongest": 13, "kinetic_energy_and_motion": "O 81%, Ga 18%; stretches Ga–O"}, {"frequency_cm-1": 491, "symmetry": "E", "area_percent_of_strongest": 8, "kinetic_energy_and_motion": "O 87%"}, {"frequency_cm-1": 505, "symmetry": "A1", "area_percent_of_strongest": 13, "kinetic_energy_and_motion": "O 81%, Ga 19%; stretches Ga–O"}, {"frequency_cm-1": 549, "symmetry": "A1", "area_percent_of_strongest": 100, "kinetic_energy_and_motion": "O 98%"}, {"frequency_cm-1": 550, "symmetry": "E", "area_percent_of_strongest": 19, "kinetic_energy_and_motion": "O 84%"}, {"frequency_cm-1": 630, "symmetry": "E", "area_percent_of_strongest": 9, "kinetic_energy_and_motion": "O 92%; stretches Ga–O"}, {"frequency_cm-1": 652, "symmetry": "E", "area_percent_of_strongest": 3, "kinetic_energy_and_motion": "O 90%; stretches Ga–O"}, {"frequency_cm-1": 660, "symmetry": "A1", "area_percent_of_strongest": 29, "kinetic_energy_and_motion": "O 91%; stretches Ga–O"}, {"frequency_cm-1": 692, "symmetry": "A1", "area_percent_of_strongest": 16, "kinetic_energy_and_motion": "O 97%; stretches Ga–O"}, {"frequency_cm-1": 708, "symmetry": "E", "area_percent_of_strongest": 14, "kinetic_energy_and_motion": "O 89%; stretches Ga–O"}, {"frequency_cm-1": 726, "symmetry": "E", "area_percent_of_strongest": 2, "kinetic_energy_and_motion": "O 95%; stretches Ga–O"}, {"frequency_cm-1": 764, "symmetry": "A1", "area_percent_of_strongest": "<1", "kinetic_energy_and_motion": "O 95%; stretches Ga–O"}], "optical_modes_by_where_symmetry_allows_them": {"Raman": "10A1", "infrared": "12A2", "Raman and infrared": "22E"}, "mean_electronic_permittivity": 4.25}, "ground_state": {"method": "r²SCAN", "program": "dft", "energy_above_hull_meV_per_atom": 0, "magnetic_order": "none"}, "notes_on_the_results": {"notes": ["In the vibration at 549 cm⁻¹, with the largest move of an atom taken as 0.1 Å, the first-order changes of length include −0.01 to +0.02 Å for Ga–O (1.81 to 1.87 Å long, and changing most at 1.84), +0.08 Å for Pd–O (2.01 Å long) and −0.08 to 0.00 Å for La–O (2.41 to 2.88 Å long, and changing most at 2.41).", "For the three strongest lines, the sites with at least 15% of the kinetic energy are: O2 (95%) in the A1 line at 549 cm⁻¹; La (46%) and Ga2 (18%) in the E line at 85 cm⁻¹; O1 (80%) in the A1 line at 660 cm⁻¹. An element's sites are numbered in the structure's order.", "With a least direct gap of only 2.38 eV in r²SCAN, the Raman strengths are rough, and in our test a gap of 1.2 eV gave ZnO the wrong strongest line. They grow fast as a gap narrows, so any error in the gap shows in them, and a laser of 2.33 eV that is near the real gap, or above it, gives other strengths, by resonance.", "The lowest frequency is too near zero to tell whether the crystal would distort, since for such a vibration a real one under 28 cm⁻¹ can't be told from an imaginary one.", "An imaginary mode, A2 at 5i cm⁻¹, isn't Raman-active, and so isn't among the lines."]}, "run_times": {"this_property": ["r²SCAN DFPT Γ-point phonons, permittivity and Born charges with their ground state (23 atoms, 72 k-points, further k-points of its own for the field's response): 82 s on 16 vCPUs (AMD EPYC).", "r²SCAN DFPT Raman tensors and χ⁽²⁾ with their ground state (23 atoms, 45 k-points, further k-points of its own for the field's response): 2.8 min on 16 vCPUs (Intel Xeon).", "Together these used 66 vCPU-minutes."]}}